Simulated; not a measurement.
{"series": "Thermal ALD on Mo₅Si₃(110) with SiHCl3 and then H2", "what_changes": "the metal's precursor", "about": "These values are gathered from the members' own records, and the series may have further members that aren't given here. A pair of members is compared in the methods that have both. The methods disagree on it if two put it in opposite orders, each by more than any stated margin, and it's otherwise too close to tell if one is within that margin. Signs are counted likewise. A percentage is null where the mean size is within the margin. Agreement between methods doesn't show that they're right.", "quantities": [{"quantity": "the lowest temperature at which the film grows, limited or not, in K", "methods_and_checks": ["Our own mean-field simulations of thermal ALD on one face of the film, every 25 °C from 50 to 650 °C, with rate constants from plane-wave DFT: rev-vdW-DF2's structures and vibrations, and each functional's single points. Doses are 10 Pa of the precursor for 2 s and 100 Pa of each co-reactant for 10 s. optB88-vdW is close kin to rev-vdW-DF2, and RPBE has no dispersion, which can give a molecule a false barrier to landing. The model has only the film's own surface and buries free carbon only where a quantity says so, so it can miss the decomposition that ends a real window. It assumes that by-products never return, so that an uphill cycle can run, that a dose of Si or B limits itself, and that just one layer of a compound film can react in a cycle, and mixes freely. It also assumes that H and a co-reactant's own species don't crowd the precursor's, though in DFT's layers they do. Many windows rest on that, so a note gives rev-vdW-DF2's value with shared crowding where it differs. Each cycle has its own list of steps, whose choice can change a carbon-bearing precursor's growth hundreds of times, and decide whether there is any. A full layer can jam, since a step's products need their whole size in it, which can give a false lack of growth. Growth can be very sensitive to those sizes: making one residue 7% smaller cut one cycle's a hundredfold, and giving fragments that differ only in H their own sizes, in place of one, moved some onsets by over 200 K, in several functionals alike. Growth counts as the film's where it's near its composition, the precursor doesn't go on depositing with its residues, and no one foreign solid stays favoured, with over one atom a nm² of its foreign elements on the face, through all the doses (in unlimited growth, the precursor's) of the last cycle, or of most of the last ones where they swing. One usually is after some dose, so a real film may be impure. Growth doesn't count as self-limited where a longer dose of the precursor, or of a co-reactant with Al or Zn, was found to raise the deposit steeply, to several layers. All four functionals put every checked deposition from a halide, a carbonyl or RuO4 too far uphill, by about half of its enthalpy's mean size, so a lack of growth, or etching, may be false even where they agree. This model missed our pass mark against published processes (70% of each outcome right, and temperatures within 50 K, better than guessing their median and 75% in order). So did an earlier version, whose cases guided its changes. It ran at its own doses, on flat faces, and is fitted to no case, but wasn't built blind to any. Growth counted, self-limited or not, at any temperature that the paper tried, unless one foreign solid stayed favoured. The figures are rev-vdW-DF2's. Its new cases are too few for a pass. Of 6 processes that grew the metal, it grew it in 3, but all of those are just old cases with one more dose. In 6 that grew an oxide or a nitride, it grew no metal, but nothing else either. For 7 precursors, its temperatures of decomposition were a mean 219 K from the published ones (42% of the absolute temperature; +162 K with its sign), or 120 K (23%; +40 K) if their carbon can become graphite, against 85 K for guessing their median. Many of the published ones are only upper bounds, and one is disputed. On the old cases, which are no test of the changes, it grew the metal in 19 of the 24 that did (RPBE in 4, and rev-vdW-DF2 in 2 if every adsorbate crowds every other), and wrongly in 3 of the 11 that didn't. It was off by 78 K (16%; +58 K) in 18 lowest reported temperatures of growth, against 47 K for guessing, and by 267 K (50%; +255 K) in 8 of decomposition, or 126 K (24%; +37 K) with graphite, against 86 K. Temperatures outside 50 to 650 °C count as those ends, and without graphite 9 of the 15 precursors didn't decompose below 650 °C. Most of the processes that grew the metal burn the ligands of Ru, Rh or Ir, and none confirms the model's growth from a chloride, or of a silicide or an aluminide. The model also missed our pass mark on published processes for Co, Cu, Ni, Pt, W and four nitrides, with no silicide or aluminide among them. They were listed beforehand, but the model was then changed after runs on closely related cycles, and a few weren't calculated. In rev-vdW-DF2 it grew the metal in 13 of 15 that did (7 if every adsorbate crowds every other, and 4 in RPBE), though two of those were only a Cu precursor's own decomposition. The count stayed at 13 until more of nitrogen's steps were added, which made it 14, but that came after these results had been seen, so the gain is no test. It grew the metal in just 2 of 12 more that had been set aside as poorer tests. It grew a conducting nitride in 2 of 10 that did, and only from 450 °C. Of 28 that gave an oxide, another nitride or nothing, it wrongly grew the conductor in 11 (4 with that crowding), and nothing in 14. With O₂ or O₃ as the only co-reactant, all 12 processes of Co, Cu, Ni and W really gave oxides, but it gave the metal in 7. It was off by a mean 122 K (23% of the absolute temperature; +89 K with its sign) in 11 lowest reported temperatures of growth, most of all on the nitrides, against 79 K for guessing their median. In 11 temperatures of decomposition, many only bounds and none on Cu or Ni, it was off by 264 K (51%; +264 K), or 135 K (26%; +84 K) with graphite, against 66 K. Those figures count as 650 °C the 2 that didn't grow below that, and the 7 that didn't decompose (1 with graphite)."], "members": [{"member": "Mo((CH3)3CN)2(N(CH3)2)2", "note": "None up to 923 K in rev-vdW-DF2, r²SCAN+rVV10, optB88-vdW and RPBE. Any metal from the precursor by itself grows at this compound face's rates, though it would soon cover the face, so such growth may be false. The precursor's carbon has no sink in the model's main runs, so any that stays shuts the face, and limits the growth by assumption. A lack of deposition by the precursor alone, or a window's upper end, is therefore no sign that it's stable. In the other limit, if its carbon can also become graphite with no barrier, which may be too easy, the precursor alone first goes on depositing at 475 °C in rev-vdW-DF2. Only bare C atoms and chains become graphite, so any other fragments can jam the face, and delay that by over 100 K. Near or below the simulated amounts of N*, DFT's layers rebuild the face or react, so their saturation is unsure, and a real face may go on reacting."}, {"member": "Mo(C6H6)2", "note": "None up to 923 K in rev-vdW-DF2, r²SCAN+rVV10, optB88-vdW and RPBE. The cycles already deposit from 773 K in r²SCAN+rVV10 (solid MoC), and only the favouring of that solid keeps this from counting. How much of it would form wasn't calculated. The precursor's carbon has no sink in the model's main runs, so any that stays shuts the face, and limits the growth by assumption. A lack of deposition by the precursor alone, or a window's upper end, is therefore no sign that it's stable. In the other limit, if its carbon can also become graphite with no barrier, which may be too easy, the precursor alone first goes on depositing at 500 °C in rev-vdW-DF2. Only bare C atoms and chains become graphite, so any other fragments can jam the face, and delay that by over 100 K. "}, {"member": "Mo(CO)6", "note": "None up to 923 K in rev-vdW-DF2 and RPBE. Any metal from the precursor by itself grows at this compound face's rates, though it would soon cover the face, so such growth may be false. The precursor's carbon has no sink in the model's main runs, so any that stays shuts the face, and limits the growth by assumption. A lack of deposition by the precursor alone, or a window's upper end, is therefore no sign that it's stable. In the other limit, if its carbon can also become graphite with no barrier, which may be too easy, the precursor alone first goes on depositing at 450 °C in rev-vdW-DF2. Only bare C atoms and chains become graphite, so any other fragments can jam the face, and delay that by over 100 K. ", "r²SCAN+rVV10": 698.0, "optB88-vdW": 623.0}, {"member": "Mo(N(CH3)2)4", "note": "None up to 923 K in rev-vdW-DF2, r²SCAN+rVV10, optB88-vdW and RPBE. Any metal from the precursor by itself grows at this compound face's rates, though it would soon cover the face, so such growth may be false. The precursor's carbon has no sink in the model's main runs, so any that stays shuts the face, and limits the growth by assumption. A lack of deposition by the precursor alone, or a window's upper end, is therefore no sign that it's stable. In the other limit, if its carbon can also become graphite with no barrier, which may be too easy, the precursor alone first goes on depositing at 200 °C in rev-vdW-DF2. Only bare C atoms and chains become graphite, so any other fragments can jam the face, and delay that by over 100 K."}, {"member": "MoBr4", "note": "None up to 923 K in rev-vdW-DF2, optB88-vdW and RPBE. Any metal from the precursor by itself grows at this compound face's rates, though it would soon cover the face, so such growth may be false. MoBr3 leaves as fast as its vapour pressure in the model allows at 350 to 400 °C in rev-vdW-DF2; 400 to 425 °C in r²SCAN+rVV10; 375 to 400 °C in optB88-vdW. That rate is an upper bound, and the pressure can be several powers of ten off, so any etching, onset or end of growth there is unsure.", "r²SCAN+rVV10": 723.0}, {"member": "MoCl4", "note": "None up to 923 K in rev-vdW-DF2, r²SCAN+rVV10, optB88-vdW and RPBE. MoCl3 leaves as fast as its vapour pressure in the model allows at 350 °C in r²SCAN+rVV10; 375 °C in optB88-vdW. That rate is an upper bound, and the pressure can be several powers of ten off, so any etching, onset or end of growth there is unsure."}, {"member": "MoCl5", "note": "None up to 923 K in rev-vdW-DF2, r²SCAN+rVV10, optB88-vdW and RPBE. Up to 400 °C the film is etched as MoCl4 in only some functionals (400 °C in RPBE), so that may be their error. Near or below the simulated amounts of Cl*, DFT's layers rebuild the face or react, so their saturation is unsure, and a real face may go on reacting."}, {"member": "MoF5", "note": "None up to 923 K in rev-vdW-DF2, r²SCAN+rVV10, optB88-vdW and RPBE. Any metal from the precursor by itself grows at this compound face's rates, though it would soon cover the face, so such growth may be false. MoF4 leaves as fast as its vapour pressure in the model allows at 100 to 150 °C in rev-vdW-DF2; 200 to 275 °C in r²SCAN+rVV10; 150 to 225 °C in optB88-vdW. That rate is an upper bound, and the pressure can be several powers of ten off, so any etching, onset or end of growth there is unsure. Near or below the simulated amounts of F*, DFT's layers rebuild the face or react, so their saturation is unsure, and a real face may go on reacting."}, {"member": "MoF6", "note": "None up to 923 K in rev-vdW-DF2, r²SCAN+rVV10, optB88-vdW and RPBE. Near or below the simulated amounts of F*, DFT's layers rebuild the face or react, so their saturation is unsure, and a real face may go on reacting."}, {"member": "MoH2Cp2", "note": "None up to 923 K in rev-vdW-DF2, r²SCAN+rVV10, optB88-vdW and RPBE. The precursor's carbon has no sink in the model's main runs, so any that stays shuts the face, and limits the growth by assumption. A lack of deposition by the precursor alone, or a window's upper end, is therefore no sign that it's stable. In the other limit, if its carbon can also become graphite with no barrier, which may be too easy, the precursor alone first goes on depositing at 625 °C in rev-vdW-DF2. Only bare C atoms and chains become graphite, so any other fragments can jam the face, and delay that by over 100 K. "}, {"member": "MoI4", "note": "None up to 923 K in optB88-vdW and RPBE. With shared crowding, none. Any metal from the precursor by itself grows at this compound face's rates, though it would soon cover the face, so such growth may be false. MoI3 leaves as fast as its vapour pressure in the model allows at 400 to 500 °C in rev-vdW-DF2; 425 to 550 °C in r²SCAN+rVV10; 425 to 500 °C in optB88-vdW. That rate is an upper bound, and the pressure can be several powers of ten off, so any etching, onset or end of growth there is unsure. In rev-vdW-DF2 MoI4's dose is over 10,000 times its vapour pressure at 50 to 75 °C, so it would probably just condense there. The model doesn't let it, so any growth there may be false. Growth counts as self-limited at 500 to 525 °C in r²SCAN+rVV10, though it's unlimited at a lower temperature. Only thresholds tell the two apart, so it may still rise in step with the dose.", "rev-vdW-DF2": 673.0, "r²SCAN+rVV10": 748.0}, {"member": "MoO2Br2", "note": "None up to 923 K in rev-vdW-DF2, r²SCAN+rVV10, optB88-vdW and RPBE. MoOBr2 or SiO leaves as fast as its vapour pressure in the model allows at 550 to 650 °C in rev-vdW-DF2; 375 °C in r²SCAN+rVV10; 575 to 650 °C in optB88-vdW; 425 °C in RPBE. That rate is an upper bound, and the pressure can be several powers of ten off, so any etching, onset or end of growth there is unsure. Near or below the simulated amounts of O*, DFT's layers rebuild the face or react, so their saturation is unsure, and a real face may go on reacting."}, {"member": "MoO2Cl2", "note": "None up to 923 K in rev-vdW-DF2, r²SCAN+rVV10, optB88-vdW and RPBE. MoOCl2 or SiO leaves as fast as its vapour pressure in the model allows at 550 to 650 °C in rev-vdW-DF2; 350 °C in r²SCAN+rVV10; 575 to 650 °C in optB88-vdW; 425 °C in RPBE. That rate is an upper bound, and the pressure can be several powers of ten off, so any etching, onset or end of growth there is unsure. Near or below the simulated amounts of O*, DFT's layers rebuild the face or react, so their saturation is unsure, and a real face may go on reacting."}, {"member": "MoOCl4", "note": "None up to 923 K in rev-vdW-DF2, r²SCAN+rVV10, optB88-vdW and RPBE. Up to 400 °C the film is etched as MoOCl3 in only some functionals (400 °C in rev-vdW-DF2; 225 and 275 to 400 °C in RPBE), so that may be their error. Up to 400 °C the film is etched as MoCl4 in only some functionals (400 °C in optB88-vdW), so that may be their error. In rev-vdW-DF2 at 400 °C a dose converts or removes nearly all of the main solid in the one layer within reach, so with a deeper reach it might go on. Near or below the simulated amounts of O*, DFT's layers rebuild the face or react, so their saturation is unsure, and a real face may go on reacting."}]}, {"quantity": "the lowest temperature at which the precursor by itself goes on depositing its metal, or a carbide, nitride, oxide or phosphide of it, in K", "methods_and_checks": ["Our own mean-field simulations of thermal ALD on one face of the film, every 25 °C from 50 to 650 °C, with rate constants from plane-wave DFT: rev-vdW-DF2's structures and vibrations, and each functional's single points. Doses are 10 Pa of the precursor for 2 s and 100 Pa of each co-reactant for 10 s. optB88-vdW is close kin to rev-vdW-DF2, and RPBE has no dispersion, which can give a molecule a false barrier to landing. The model has only the film's own surface and buries free carbon only where a quantity says so, so it can miss the decomposition that ends a real window. It assumes that by-products never return, so that an uphill cycle can run, that a dose of Si or B limits itself, and that just one layer of a compound film can react in a cycle, and mixes freely. It also assumes that H and a co-reactant's own species don't crowd the precursor's, though in DFT's layers they do. Many windows rest on that, so a note gives rev-vdW-DF2's value with shared crowding where it differs. Each cycle has its own list of steps, whose choice can change a carbon-bearing precursor's growth hundreds of times, and decide whether there is any. A full layer can jam, since a step's products need their whole size in it, which can give a false lack of growth. Growth can be very sensitive to those sizes: making one residue 7% smaller cut one cycle's a hundredfold, and giving fragments that differ only in H their own sizes, in place of one, moved some onsets by over 200 K, in several functionals alike. Growth counts as the film's where it's near its composition, the precursor doesn't go on depositing with its residues, and no one foreign solid stays favoured, with over one atom a nm² of its foreign elements on the face, through all the doses (in unlimited growth, the precursor's) of the last cycle, or of most of the last ones where they swing. One usually is after some dose, so a real film may be impure. Growth doesn't count as self-limited where a longer dose of the precursor, or of a co-reactant with Al or Zn, was found to raise the deposit steeply, to several layers. All four functionals put every checked deposition from a halide, a carbonyl or RuO4 too far uphill, by about half of its enthalpy's mean size, so a lack of growth, or etching, may be false even where they agree. This model missed our pass mark against published processes (70% of each outcome right, and temperatures within 50 K, better than guessing their median and 75% in order). So did an earlier version, whose cases guided its changes. It ran at its own doses, on flat faces, and is fitted to no case, but wasn't built blind to any. Growth counted, self-limited or not, at any temperature that the paper tried, unless one foreign solid stayed favoured. The figures are rev-vdW-DF2's. Its new cases are too few for a pass. Of 6 processes that grew the metal, it grew it in 3, but all of those are just old cases with one more dose. In 6 that grew an oxide or a nitride, it grew no metal, but nothing else either. For 7 precursors, its temperatures of decomposition were a mean 219 K from the published ones (42% of the absolute temperature; +162 K with its sign), or 120 K (23%; +40 K) if their carbon can become graphite, against 85 K for guessing their median. Many of the published ones are only upper bounds, and one is disputed. On the old cases, which are no test of the changes, it grew the metal in 19 of the 24 that did (RPBE in 4, and rev-vdW-DF2 in 2 if every adsorbate crowds every other), and wrongly in 3 of the 11 that didn't. It was off by 78 K (16%; +58 K) in 18 lowest reported temperatures of growth, against 47 K for guessing, and by 267 K (50%; +255 K) in 8 of decomposition, or 126 K (24%; +37 K) with graphite, against 86 K. Temperatures outside 50 to 650 °C count as those ends, and without graphite 9 of the 15 precursors didn't decompose below 650 °C. Most of the processes that grew the metal burn the ligands of Ru, Rh or Ir, and none confirms the model's growth from a chloride, or of a silicide or an aluminide. The model also missed our pass mark on published processes for Co, Cu, Ni, Pt, W and four nitrides, with no silicide or aluminide among them. They were listed beforehand, but the model was then changed after runs on closely related cycles, and a few weren't calculated. In rev-vdW-DF2 it grew the metal in 13 of 15 that did (7 if every adsorbate crowds every other, and 4 in RPBE), though two of those were only a Cu precursor's own decomposition. The count stayed at 13 until more of nitrogen's steps were added, which made it 14, but that came after these results had been seen, so the gain is no test. It grew the metal in just 2 of 12 more that had been set aside as poorer tests. It grew a conducting nitride in 2 of 10 that did, and only from 450 °C. Of 28 that gave an oxide, another nitride or nothing, it wrongly grew the conductor in 11 (4 with that crowding), and nothing in 14. With O₂ or O₃ as the only co-reactant, all 12 processes of Co, Cu, Ni and W really gave oxides, but it gave the metal in 7. It was off by a mean 122 K (23% of the absolute temperature; +89 K with its sign) in 11 lowest reported temperatures of growth, most of all on the nitrides, against 79 K for guessing their median. In 11 temperatures of decomposition, many only bounds and none on Cu or Ni, it was off by 264 K (51%; +264 K), or 135 K (26%; +84 K) with graphite, against 66 K. Those figures count as 650 °C the 2 that didn't grow below that, and the 7 that didn't decompose (1 with graphite)."], "members": [{"member": "Mo((CH3)3CN)2(N(CH3)2)2", "note": "No temperature can be given in RPBE. Any metal from the precursor by itself grows at this compound face's rates, though it would soon cover the face, so such growth may be false. The precursor's carbon has no sink in the model's main runs, so any that stays shuts the face, and limits the growth by assumption. A lack of deposition by the precursor alone, or a window's upper end, is therefore no sign that it's stable. In the other limit, if its carbon can also become graphite with no barrier, which may be too easy, the precursor alone first goes on depositing at 475 °C in rev-vdW-DF2. Only bare C atoms and chains become graphite, so any other fragments can jam the face, and delay that by over 100 K. Near or below the simulated amounts of N*, DFT's layers rebuild the face or react, so their saturation is unsure, and a real face may go on reacting.", "rev-vdW-DF2": 748.0, "r²SCAN+rVV10": 848.0, "optB88-vdW": 798.0}, {"member": "Mo(C6H6)2", "note": "No temperature can be given in rev-vdW-DF2, r²SCAN+rVV10, optB88-vdW and RPBE. The precursor's carbon has no sink in the model's main runs, so any that stays shuts the face, and limits the growth by assumption. A lack of deposition by the precursor alone, or a window's upper end, is therefore no sign that it's stable. In the other limit, if its carbon can also become graphite with no barrier, which may be too easy, the precursor alone first goes on depositing at 500 °C in rev-vdW-DF2. Only bare C atoms and chains become graphite, so any other fragments can jam the face, and delay that by over 100 K."}, {"member": "Mo(CO)6", "note": "No temperature can be given in RPBE. Any metal from the precursor by itself grows at this compound face's rates, though it would soon cover the face, so such growth may be false. The precursor's carbon has no sink in the model's main runs, so any that stays shuts the face, and limits the growth by assumption. A lack of deposition by the precursor alone, or a window's upper end, is therefore no sign that it's stable. In the other limit, if its carbon can also become graphite with no barrier, which may be too easy, the precursor alone first goes on depositing at 450 °C in rev-vdW-DF2. Only bare C atoms and chains become graphite, so any other fragments can jam the face, and delay that by over 100 K.", "rev-vdW-DF2": 723.0, "r²SCAN+rVV10": 648.0}, {"member": "Mo(N(CH3)2)4", "note": "No temperature can be given in RPBE. Any metal from the precursor by itself grows at this compound face's rates, though it would soon cover the face, so such growth may be false. The precursor's carbon has no sink in the model's main runs, so any that stays shuts the face, and limits the growth by assumption. A lack of deposition by the precursor alone, or a window's upper end, is therefore no sign that it's stable. In the other limit, if its carbon can also become graphite with no barrier, which may be too easy, the precursor alone first goes on depositing at 200 °C in rev-vdW-DF2. Only bare C atoms and chains become graphite, so any other fragments can jam the face, and delay that by over 100 K.", "rev-vdW-DF2": 473.0, "r²SCAN+rVV10": 498.0, "optB88-vdW": 473.0}, {"member": "MoBr4", "note": "None up to 923 K in RPBE. Any metal from the precursor by itself grows at this compound face's rates, though it would soon cover the face, so such growth may be false. MoBr3 leaves as fast as its vapour pressure in the model allows at 400 °C in r²SCAN+rVV10. That rate is an upper bound, and the pressure can be several powers of ten off, so any etching, onset or end of growth there is unsure.", "rev-vdW-DF2": 823.0, "r²SCAN+rVV10": 873.0, "optB88-vdW": 798.0}, {"member": "MoCl4", "note": "None up to 923 K in rev-vdW-DF2, r²SCAN+rVV10, optB88-vdW and RPBE. MoCl3 leaves as fast as its vapour pressure in the model allows at 350 °C in r²SCAN+rVV10; 375 °C in optB88-vdW. That rate is an upper bound, and the pressure can be several powers of ten off, so any etching, onset or end of growth there is unsure."}, {"member": "MoCl5", "note": "None up to 923 K in rev-vdW-DF2, r²SCAN+rVV10, optB88-vdW and RPBE. Near or below the simulated amounts of Cl*, DFT's layers rebuild the face or react, so their saturation is unsure, and a real face may go on reacting."}, {"member": "MoF5", "note": "None up to 923 K in rev-vdW-DF2, optB88-vdW and RPBE. Any metal from the precursor by itself grows at this compound face's rates, though it would soon cover the face, so such growth may be false. MoF4 leaves as fast as its vapour pressure in the model allows at 100 to 150 °C in rev-vdW-DF2; 200 to 275 °C in r²SCAN+rVV10; 150 to 225 °C in optB88-vdW. That rate is an upper bound, and the pressure can be several powers of ten off, so any etching, onset or end of growth there is unsure. Near or below the simulated amounts of F*, DFT's layers rebuild the face or react, so their saturation is unsure, and a real face may go on reacting.", "r²SCAN+rVV10": 523.0}, {"member": "MoF6", "note": "None up to 923 K in rev-vdW-DF2, r²SCAN+rVV10, optB88-vdW and RPBE. Near or below the simulated amounts of F*, DFT's layers rebuild the face or react, so their saturation is unsure, and a real face may go on reacting."}, {"member": "MoH2Cp2", "note": "No temperature can be given in rev-vdW-DF2, r²SCAN+rVV10, optB88-vdW and RPBE. The precursor's carbon has no sink in the model's main runs, so any that stays shuts the face, and limits the growth by assumption. A lack of deposition by the precursor alone, or a window's upper end, is therefore no sign that it's stable. In the other limit, if its carbon can also become graphite with no barrier, which may be too easy, the precursor alone first goes on depositing at 625 °C in rev-vdW-DF2. Only bare C atoms and chains become graphite, so any other fragments can jam the face, and delay that by over 100 K."}, {"member": "MoI4", "note": "Any metal from the precursor by itself grows at this compound face's rates, though it would soon cover the face, so such growth may be false. MoI3 leaves as fast as its vapour pressure in the model allows at 400 to 500 °C in rev-vdW-DF2; 425 to 550 °C in r²SCAN+rVV10; 425 to 500 °C in optB88-vdW. That rate is an upper bound, and the pressure can be several powers of ten off, so any etching, onset or end of growth there is unsure. In rev-vdW-DF2 MoI4's dose is over 10,000 times its vapour pressure at 50 to 75 °C, so it would probably just condense there. The model doesn't let it, so any growth there may be false.", "rev-vdW-DF2": 698.0, "r²SCAN+rVV10": 798.0, "optB88-vdW": 673.0, "RPBE": 623.0}, {"member": "MoO2Br2", "note": "None up to 923 K in rev-vdW-DF2, r²SCAN+rVV10, optB88-vdW and RPBE. MoOBr2 or SiO leaves as fast as its vapour pressure in the model allows at 550 to 575 °C in rev-vdW-DF2; 375 °C in r²SCAN+rVV10; 575 °C in optB88-vdW. That rate is an upper bound, and the pressure can be several powers of ten off, so any etching, onset or end of growth there is unsure. Near or below the simulated amounts of O*, DFT's layers rebuild the face or react, so their saturation is unsure, and a real face may go on reacting."}, {"member": "MoO2Cl2", "note": "None up to 923 K in rev-vdW-DF2, r²SCAN+rVV10, optB88-vdW and RPBE. MoOCl2 or SiO leaves as fast as its vapour pressure in the model allows at 550 to 575 °C in rev-vdW-DF2; 350 °C in r²SCAN+rVV10; 575 °C in optB88-vdW. That rate is an upper bound, and the pressure can be several powers of ten off, so any etching, onset or end of growth there is unsure. Near or below the simulated amounts of O*, DFT's layers rebuild the face or react, so their saturation is unsure, and a real face may go on reacting."}, {"member": "MoOCl4", "note": "None up to 923 K in rev-vdW-DF2, r²SCAN+rVV10, optB88-vdW and RPBE. Near or below the simulated amounts of O*, DFT's layers rebuild the face or react, so their saturation is unsure, and a real face may go on reacting."}]}, {"quantity": "the lowest temperature at which one dose of the precursor by itself leaves a C atom a nm² in broken ligands, in K", "methods_and_checks": ["Our own mean-field simulations of thermal ALD on one face of the film, every 25 °C from 50 to 650 °C, with rate constants from plane-wave DFT: rev-vdW-DF2's structures and vibrations, and each functional's single points. Doses are 10 Pa of the precursor for 2 s and 100 Pa of each co-reactant for 10 s. optB88-vdW is close kin to rev-vdW-DF2, and RPBE has no dispersion, which can give a molecule a false barrier to landing. The model has only the film's own surface and buries free carbon only where a quantity says so, so it can miss the decomposition that ends a real window. It assumes that by-products never return, so that an uphill cycle can run, that a dose of Si or B limits itself, and that just one layer of a compound film can react in a cycle, and mixes freely. It also assumes that H and a co-reactant's own species don't crowd the precursor's, though in DFT's layers they do. Many windows rest on that, so a note gives rev-vdW-DF2's value with shared crowding where it differs. Each cycle has its own list of steps, whose choice can change a carbon-bearing precursor's growth hundreds of times, and decide whether there is any. A full layer can jam, since a step's products need their whole size in it, which can give a false lack of growth. Growth can be very sensitive to those sizes: making one residue 7% smaller cut one cycle's a hundredfold, and giving fragments that differ only in H their own sizes, in place of one, moved some onsets by over 200 K, in several functionals alike. Growth counts as the film's where it's near its composition, the precursor doesn't go on depositing with its residues, and no one foreign solid stays favoured, with over one atom a nm² of its foreign elements on the face, through all the doses (in unlimited growth, the precursor's) of the last cycle, or of most of the last ones where they swing. One usually is after some dose, so a real film may be impure. Growth doesn't count as self-limited where a longer dose of the precursor, or of a co-reactant with Al or Zn, was found to raise the deposit steeply, to several layers. All four functionals put every checked deposition from a halide, a carbonyl or RuO4 too far uphill, by about half of its enthalpy's mean size, so a lack of growth, or etching, may be false even where they agree. This model missed our pass mark against published processes (70% of each outcome right, and temperatures within 50 K, better than guessing their median and 75% in order). So did an earlier version, whose cases guided its changes. It ran at its own doses, on flat faces, and is fitted to no case, but wasn't built blind to any. Growth counted, self-limited or not, at any temperature that the paper tried, unless one foreign solid stayed favoured. The figures are rev-vdW-DF2's. Its new cases are too few for a pass. Of 6 processes that grew the metal, it grew it in 3, but all of those are just old cases with one more dose. In 6 that grew an oxide or a nitride, it grew no metal, but nothing else either. For 7 precursors, its temperatures of decomposition were a mean 219 K from the published ones (42% of the absolute temperature; +162 K with its sign), or 120 K (23%; +40 K) if their carbon can become graphite, against 85 K for guessing their median. Many of the published ones are only upper bounds, and one is disputed. On the old cases, which are no test of the changes, it grew the metal in 19 of the 24 that did (RPBE in 4, and rev-vdW-DF2 in 2 if every adsorbate crowds every other), and wrongly in 3 of the 11 that didn't. It was off by 78 K (16%; +58 K) in 18 lowest reported temperatures of growth, against 47 K for guessing, and by 267 K (50%; +255 K) in 8 of decomposition, or 126 K (24%; +37 K) with graphite, against 86 K. Temperatures outside 50 to 650 °C count as those ends, and without graphite 9 of the 15 precursors didn't decompose below 650 °C. Most of the processes that grew the metal burn the ligands of Ru, Rh or Ir, and none confirms the model's growth from a chloride, or of a silicide or an aluminide. The model also missed our pass mark on published processes for Co, Cu, Ni, Pt, W and four nitrides, with no silicide or aluminide among them. They were listed beforehand, but the model was then changed after runs on closely related cycles, and a few weren't calculated. In rev-vdW-DF2 it grew the metal in 13 of 15 that did (7 if every adsorbate crowds every other, and 4 in RPBE), though two of those were only a Cu precursor's own decomposition. The count stayed at 13 until more of nitrogen's steps were added, which made it 14, but that came after these results had been seen, so the gain is no test. It grew the metal in just 2 of 12 more that had been set aside as poorer tests. It grew a conducting nitride in 2 of 10 that did, and only from 450 °C. Of 28 that gave an oxide, another nitride or nothing, it wrongly grew the conductor in 11 (4 with that crowding), and nothing in 14. With O₂ or O₃ as the only co-reactant, all 12 processes of Co, Cu, Ni and W really gave oxides, but it gave the metal in 7. It was off by a mean 122 K (23% of the absolute temperature; +89 K with its sign) in 11 lowest reported temperatures of growth, most of all on the nitrides, against 79 K for guessing their median. In 11 temperatures of decomposition, many only bounds and none on Cu or Ni, it was off by 264 K (51%; +264 K), or 135 K (26%; +84 K) with graphite, against 66 K. Those figures count as 650 °C the 2 that didn't grow below that, and the 7 that didn't decompose (1 with graphite)."], "members": [{"member": "Mo((CH3)3CN)2(N(CH3)2)2", "note": "None up to 923 K in RPBE. Perhaps lower in rev-vdW-DF2, r²SCAN+rVV10 and optB88-vdW. Any metal from the precursor by itself grows at this compound face's rates, though it would soon cover the face, so such growth may be false. The precursor's carbon has no sink in the model's main runs, so any that stays shuts the face, and limits the growth by assumption. A lack of deposition by the precursor alone, or a window's upper end, is therefore no sign that it's stable. In the other limit, if its carbon can also become graphite with no barrier, which may be too easy, the precursor alone first goes on depositing at 475 °C in rev-vdW-DF2. Only bare C atoms and chains become graphite, so any other fragments can jam the face, and delay that by over 100 K. Near or below the simulated amounts of N*, DFT's layers rebuild the face or react, so their saturation is unsure, and a real face may go on reacting.", "rev-vdW-DF2": 323.0, "r²SCAN+rVV10": 323.0, "optB88-vdW": 323.0}, {"member": "Mo(C6H6)2", "note": "None up to 923 K in RPBE. Perhaps lower in rev-vdW-DF2, r²SCAN+rVV10 and optB88-vdW. The precursor's carbon has no sink in the model's main runs, so any that stays shuts the face, and limits the growth by assumption. A lack of deposition by the precursor alone, or a window's upper end, is therefore no sign that it's stable. In the other limit, if its carbon can also become graphite with no barrier, which may be too easy, the precursor alone first goes on depositing at 500 °C in rev-vdW-DF2. Only bare C atoms and chains become graphite, so any other fragments can jam the face, and delay that by over 100 K.", "rev-vdW-DF2": 323.0, "r²SCAN+rVV10": 323.0, "optB88-vdW": 323.0}, {"member": "Mo(CO)6", "note": "None up to 923 K in rev-vdW-DF2, r²SCAN+rVV10, optB88-vdW and RPBE. Any metal from the precursor by itself grows at this compound face's rates, though it would soon cover the face, so such growth may be false. The precursor's carbon has no sink in the model's main runs, so any that stays shuts the face, and limits the growth by assumption. A lack of deposition by the precursor alone, or a window's upper end, is therefore no sign that it's stable. In the other limit, if its carbon can also become graphite with no barrier, which may be too easy, the precursor alone first goes on depositing at 450 °C in rev-vdW-DF2. Only bare C atoms and chains become graphite, so any other fragments can jam the face, and delay that by over 100 K."}, {"member": "Mo(N(CH3)2)4", "note": "None up to 923 K in RPBE. Perhaps lower in rev-vdW-DF2, r²SCAN+rVV10 and optB88-vdW. Any metal from the precursor by itself grows at this compound face's rates, though it would soon cover the face, so such growth may be false. The precursor's carbon has no sink in the model's main runs, so any that stays shuts the face, and limits the growth by assumption. A lack of deposition by the precursor alone, or a window's upper end, is therefore no sign that it's stable. In the other limit, if its carbon can also become graphite with no barrier, which may be too easy, the precursor alone first goes on depositing at 200 °C in rev-vdW-DF2. Only bare C atoms and chains become graphite, so any other fragments can jam the face, and delay that by over 100 K.", "rev-vdW-DF2": 323.0, "r²SCAN+rVV10": 323.0, "optB88-vdW": 323.0}, {"member": "MoH2Cp2", "note": "Perhaps lower in rev-vdW-DF2, r²SCAN+rVV10 and optB88-vdW. The precursor's carbon has no sink in the model's main runs, so any that stays shuts the face, and limits the growth by assumption. A lack of deposition by the precursor alone, or a window's upper end, is therefore no sign that it's stable. In the other limit, if its carbon can also become graphite with no barrier, which may be too easy, the precursor alone first goes on depositing at 625 °C in rev-vdW-DF2. Only bare C atoms and chains become graphite, so any other fragments can jam the face, and delay that by over 100 K.", "rev-vdW-DF2": 323.0, "r²SCAN+rVV10": 323.0, "optB88-vdW": 323.0, "RPBE": 773.0}], "agreement": {"margin": 25.0, "all methods but RPBE": {"on_each_member's_sign": {"agree": 4, "disagree": 0}, "on_each_pair's_order": {"agree": 0, "disagree": 0, "too_close_to_tell": 6}}, "all methods": {"on_each_member's_sign": {"agree": 4, "disagree": 0}, "on_each_pair's_order": {"agree": 0, "disagree": 0, "too_close_to_tell": 6}}, "r²SCAN+rVV10 against rev-vdW-DF2": {"on_each_member's_sign": {"agree": 4, "disagree": 0}, "on_each_pair's_order": {"agree": 0, "disagree": 0, "too_close_to_tell": 6}, "mean_difference": 0.0, "mean_absolute_difference_as_percent_of_the_mean_size": 0.0, "mean_absolute_difference_in_changes_between_members_as_percent_of_their_mean_size": null}, "optB88-vdW against rev-vdW-DF2": {"on_each_member's_sign": {"agree": 4, "disagree": 0}, "on_each_pair's_order": {"agree": 0, "disagree": 0, "too_close_to_tell": 6}, "mean_difference": 0.0, "mean_absolute_difference_as_percent_of_the_mean_size": 0.0, "mean_absolute_difference_in_changes_between_members_as_percent_of_their_mean_size": null}}}, {"quantity": "the lowest temperature at which the precursor by itself goes on depositing if its carbon can also become graphite with no barrier, in K", "methods_and_checks": ["Our own mean-field simulations of thermal ALD on one face of the film, every 25 °C from 50 to 650 °C, with rate constants from plane-wave DFT: rev-vdW-DF2's structures and vibrations, and each functional's single points. Doses are 10 Pa of the precursor for 2 s and 100 Pa of each co-reactant for 10 s. optB88-vdW is close kin to rev-vdW-DF2, and RPBE has no dispersion, which can give a molecule a false barrier to landing. The model has only the film's own surface and buries free carbon only where a quantity says so, so it can miss the decomposition that ends a real window. It assumes that by-products never return, so that an uphill cycle can run, that a dose of Si or B limits itself, and that just one layer of a compound film can react in a cycle, and mixes freely. It also assumes that H and a co-reactant's own species don't crowd the precursor's, though in DFT's layers they do. Many windows rest on that, so a note gives rev-vdW-DF2's value with shared crowding where it differs. Each cycle has its own list of steps, whose choice can change a carbon-bearing precursor's growth hundreds of times, and decide whether there is any. A full layer can jam, since a step's products need their whole size in it, which can give a false lack of growth. Growth can be very sensitive to those sizes: making one residue 7% smaller cut one cycle's a hundredfold, and giving fragments that differ only in H their own sizes, in place of one, moved some onsets by over 200 K, in several functionals alike. Growth counts as the film's where it's near its composition, the precursor doesn't go on depositing with its residues, and no one foreign solid stays favoured, with over one atom a nm² of its foreign elements on the face, through all the doses (in unlimited growth, the precursor's) of the last cycle, or of most of the last ones where they swing. One usually is after some dose, so a real film may be impure. Growth doesn't count as self-limited where a longer dose of the precursor, or of a co-reactant with Al or Zn, was found to raise the deposit steeply, to several layers. All four functionals put every checked deposition from a halide, a carbonyl or RuO4 too far uphill, by about half of its enthalpy's mean size, so a lack of growth, or etching, may be false even where they agree. This model missed our pass mark against published processes (70% of each outcome right, and temperatures within 50 K, better than guessing their median and 75% in order). So did an earlier version, whose cases guided its changes. It ran at its own doses, on flat faces, and is fitted to no case, but wasn't built blind to any. Growth counted, self-limited or not, at any temperature that the paper tried, unless one foreign solid stayed favoured. The figures are rev-vdW-DF2's. Its new cases are too few for a pass. Of 6 processes that grew the metal, it grew it in 3, but all of those are just old cases with one more dose. In 6 that grew an oxide or a nitride, it grew no metal, but nothing else either. For 7 precursors, its temperatures of decomposition were a mean 219 K from the published ones (42% of the absolute temperature; +162 K with its sign), or 120 K (23%; +40 K) if their carbon can become graphite, against 85 K for guessing their median. Many of the published ones are only upper bounds, and one is disputed. On the old cases, which are no test of the changes, it grew the metal in 19 of the 24 that did (RPBE in 4, and rev-vdW-DF2 in 2 if every adsorbate crowds every other), and wrongly in 3 of the 11 that didn't. It was off by 78 K (16%; +58 K) in 18 lowest reported temperatures of growth, against 47 K for guessing, and by 267 K (50%; +255 K) in 8 of decomposition, or 126 K (24%; +37 K) with graphite, against 86 K. Temperatures outside 50 to 650 °C count as those ends, and without graphite 9 of the 15 precursors didn't decompose below 650 °C. Most of the processes that grew the metal burn the ligands of Ru, Rh or Ir, and none confirms the model's growth from a chloride, or of a silicide or an aluminide. The model also missed our pass mark on published processes for Co, Cu, Ni, Pt, W and four nitrides, with no silicide or aluminide among them. They were listed beforehand, but the model was then changed after runs on closely related cycles, and a few weren't calculated. In rev-vdW-DF2 it grew the metal in 13 of 15 that did (7 if every adsorbate crowds every other, and 4 in RPBE), though two of those were only a Cu precursor's own decomposition. The count stayed at 13 until more of nitrogen's steps were added, which made it 14, but that came after these results had been seen, so the gain is no test. It grew the metal in just 2 of 12 more that had been set aside as poorer tests. It grew a conducting nitride in 2 of 10 that did, and only from 450 °C. Of 28 that gave an oxide, another nitride or nothing, it wrongly grew the conductor in 11 (4 with that crowding), and nothing in 14. With O₂ or O₃ as the only co-reactant, all 12 processes of Co, Cu, Ni and W really gave oxides, but it gave the metal in 7. It was off by a mean 122 K (23% of the absolute temperature; +89 K with its sign) in 11 lowest reported temperatures of growth, most of all on the nitrides, against 79 K for guessing their median. In 11 temperatures of decomposition, many only bounds and none on Cu or Ni, it was off by 264 K (51%; +264 K), or 135 K (26%; +84 K) with graphite, against 66 K. Those figures count as 650 °C the 2 that didn't grow below that, and the 7 that didn't decompose (1 with graphite)."], "members": [{"member": "Mo((CH3)3CN)2(N(CH3)2)2", "note": "No temperature can be given in RPBE. Any metal from the precursor by itself grows at this compound face's rates, though it would soon cover the face, so such growth may be false. The precursor's carbon has no sink in the model's main runs, so any that stays shuts the face, and limits the growth by assumption. A lack of deposition by the precursor alone, or a window's upper end, is therefore no sign that it's stable. In the other limit, if its carbon can also become graphite with no barrier, which may be too easy, the precursor alone first goes on depositing at 475 °C in rev-vdW-DF2. Only bare C atoms and chains become graphite, so any other fragments can jam the face, and delay that by over 100 K. Near or below the simulated amounts of N*, DFT's layers rebuild the face or react, so their saturation is unsure, and a real face may go on reacting.", "rev-vdW-DF2": 748.0, "r²SCAN+rVV10": 823.0, "optB88-vdW": 798.0}, {"member": "Mo(C6H6)2", "note": "No temperature can be given in RPBE. The precursor's carbon has no sink in the model's main runs, so any that stays shuts the face, and limits the growth by assumption. A lack of deposition by the precursor alone, or a window's upper end, is therefore no sign that it's stable. In the other limit, if its carbon can also become graphite with no barrier, which may be too easy, the precursor alone first goes on depositing at 500 °C in rev-vdW-DF2. Only bare C atoms and chains become graphite, so any other fragments can jam the face, and delay that by over 100 K.", "rev-vdW-DF2": 773.0, "r²SCAN+rVV10": 823.0, "optB88-vdW": 773.0}, {"member": "Mo(CO)6", "note": "No temperature can be given in RPBE. Any metal from the precursor by itself grows at this compound face's rates, though it would soon cover the face, so such growth may be false. The precursor's carbon has no sink in the model's main runs, so any that stays shuts the face, and limits the growth by assumption. A lack of deposition by the precursor alone, or a window's upper end, is therefore no sign that it's stable. In the other limit, if its carbon can also become graphite with no barrier, which may be too easy, the precursor alone first goes on depositing at 450 °C in rev-vdW-DF2. Only bare C atoms and chains become graphite, so any other fragments can jam the face, and delay that by over 100 K.", "rev-vdW-DF2": 723.0, "r²SCAN+rVV10": 648.0}, {"member": "Mo(N(CH3)2)4", "note": "No temperature can be given in RPBE. Any metal from the precursor by itself grows at this compound face's rates, though it would soon cover the face, so such growth may be false. The precursor's carbon has no sink in the model's main runs, so any that stays shuts the face, and limits the growth by assumption. A lack of deposition by the precursor alone, or a window's upper end, is therefore no sign that it's stable. In the other limit, if its carbon can also become graphite with no barrier, which may be too easy, the precursor alone first goes on depositing at 200 °C in rev-vdW-DF2. Only bare C atoms and chains become graphite, so any other fragments can jam the face, and delay that by over 100 K.", "rev-vdW-DF2": 473.0, "r²SCAN+rVV10": 498.0, "optB88-vdW": 473.0}, {"member": "MoH2Cp2", "note": "No temperature can be given in r²SCAN+rVV10 and RPBE. The precursor's carbon has no sink in the model's main runs, so any that stays shuts the face, and limits the growth by assumption. A lack of deposition by the precursor alone, or a window's upper end, is therefore no sign that it's stable. In the other limit, if its carbon can also become graphite with no barrier, which may be too easy, the precursor alone first goes on depositing at 625 °C in rev-vdW-DF2. Only bare C atoms and chains become graphite, so any other fragments can jam the face, and delay that by over 100 K.", "rev-vdW-DF2": 898.0, "optB88-vdW": 848.0}]}, {"quantity": "the width of the film's window of self-limited growth up to 400 °C, in K (25 for each temperature in it)", "methods_and_checks": ["Our own mean-field simulations of thermal ALD on one face of the film, every 25 °C from 50 to 650 °C, with rate constants from plane-wave DFT: rev-vdW-DF2's structures and vibrations, and each functional's single points. Doses are 10 Pa of the precursor for 2 s and 100 Pa of each co-reactant for 10 s. optB88-vdW is close kin to rev-vdW-DF2, and RPBE has no dispersion, which can give a molecule a false barrier to landing. The model has only the film's own surface and buries free carbon only where a quantity says so, so it can miss the decomposition that ends a real window. It assumes that by-products never return, so that an uphill cycle can run, that a dose of Si or B limits itself, and that just one layer of a compound film can react in a cycle, and mixes freely. It also assumes that H and a co-reactant's own species don't crowd the precursor's, though in DFT's layers they do. Many windows rest on that, so a note gives rev-vdW-DF2's value with shared crowding where it differs. Each cycle has its own list of steps, whose choice can change a carbon-bearing precursor's growth hundreds of times, and decide whether there is any. A full layer can jam, since a step's products need their whole size in it, which can give a false lack of growth. Growth can be very sensitive to those sizes: making one residue 7% smaller cut one cycle's a hundredfold, and giving fragments that differ only in H their own sizes, in place of one, moved some onsets by over 200 K, in several functionals alike. Growth counts as the film's where it's near its composition, the precursor doesn't go on depositing with its residues, and no one foreign solid stays favoured, with over one atom a nm² of its foreign elements on the face, through all the doses (in unlimited growth, the precursor's) of the last cycle, or of most of the last ones where they swing. One usually is after some dose, so a real film may be impure. Growth doesn't count as self-limited where a longer dose of the precursor, or of a co-reactant with Al or Zn, was found to raise the deposit steeply, to several layers. All four functionals put every checked deposition from a halide, a carbonyl or RuO4 too far uphill, by about half of its enthalpy's mean size, so a lack of growth, or etching, may be false even where they agree. This model missed our pass mark against published processes (70% of each outcome right, and temperatures within 50 K, better than guessing their median and 75% in order). So did an earlier version, whose cases guided its changes. It ran at its own doses, on flat faces, and is fitted to no case, but wasn't built blind to any. Growth counted, self-limited or not, at any temperature that the paper tried, unless one foreign solid stayed favoured. The figures are rev-vdW-DF2's. Its new cases are too few for a pass. Of 6 processes that grew the metal, it grew it in 3, but all of those are just old cases with one more dose. In 6 that grew an oxide or a nitride, it grew no metal, but nothing else either. For 7 precursors, its temperatures of decomposition were a mean 219 K from the published ones (42% of the absolute temperature; +162 K with its sign), or 120 K (23%; +40 K) if their carbon can become graphite, against 85 K for guessing their median. Many of the published ones are only upper bounds, and one is disputed. On the old cases, which are no test of the changes, it grew the metal in 19 of the 24 that did (RPBE in 4, and rev-vdW-DF2 in 2 if every adsorbate crowds every other), and wrongly in 3 of the 11 that didn't. It was off by 78 K (16%; +58 K) in 18 lowest reported temperatures of growth, against 47 K for guessing, and by 267 K (50%; +255 K) in 8 of decomposition, or 126 K (24%; +37 K) with graphite, against 86 K. Temperatures outside 50 to 650 °C count as those ends, and without graphite 9 of the 15 precursors didn't decompose below 650 °C. Most of the processes that grew the metal burn the ligands of Ru, Rh or Ir, and none confirms the model's growth from a chloride, or of a silicide or an aluminide. The model also missed our pass mark on published processes for Co, Cu, Ni, Pt, W and four nitrides, with no silicide or aluminide among them. They were listed beforehand, but the model was then changed after runs on closely related cycles, and a few weren't calculated. In rev-vdW-DF2 it grew the metal in 13 of 15 that did (7 if every adsorbate crowds every other, and 4 in RPBE), though two of those were only a Cu precursor's own decomposition. The count stayed at 13 until more of nitrogen's steps were added, which made it 14, but that came after these results had been seen, so the gain is no test. It grew the metal in just 2 of 12 more that had been set aside as poorer tests. It grew a conducting nitride in 2 of 10 that did, and only from 450 °C. Of 28 that gave an oxide, another nitride or nothing, it wrongly grew the conductor in 11 (4 with that crowding), and nothing in 14. With O₂ or O₃ as the only co-reactant, all 12 processes of Co, Cu, Ni and W really gave oxides, but it gave the metal in 7. It was off by a mean 122 K (23% of the absolute temperature; +89 K with its sign) in 11 lowest reported temperatures of growth, most of all on the nitrides, against 79 K for guessing their median. In 11 temperatures of decomposition, many only bounds and none on Cu or Ni, it was off by 264 K (51%; +264 K), or 135 K (26%; +84 K) with graphite, against 66 K. Those figures count as 650 °C the 2 that didn't grow below that, and the 7 that didn't decompose (1 with graphite)."], "members": [{"member": "Mo((CH3)3CN)2(N(CH3)2)2", "note": "Any metal from the precursor by itself grows at this compound face's rates, though it would soon cover the face, so such growth may be false. The precursor's carbon has no sink in the model's main runs, so any that stays shuts the face, and limits the growth by assumption. A lack of deposition by the precursor alone, or a window's upper end, is therefore no sign that it's stable. In the other limit, if its carbon can also become graphite with no barrier, which may be too easy, the precursor alone first goes on depositing at 475 °C in rev-vdW-DF2. Only bare C atoms and chains become graphite, so any other fragments can jam the face, and delay that by over 100 K. Near or below the simulated amounts of N*, DFT's layers rebuild the face or react, so their saturation is unsure, and a real face may go on reacting.", "rev-vdW-DF2": 0.0, "r²SCAN+rVV10": 0.0, "optB88-vdW": 0.0, "RPBE": 0.0}, {"member": "Mo(C6H6)2", "note": "The precursor's carbon has no sink in the model's main runs, so any that stays shuts the face, and limits the growth by assumption. A lack of deposition by the precursor alone, or a window's upper end, is therefore no sign that it's stable. In the other limit, if its carbon can also become graphite with no barrier, which may be too easy, the precursor alone first goes on depositing at 500 °C in rev-vdW-DF2. Only bare C atoms and chains become graphite, so any other fragments can jam the face, and delay that by over 100 K. ", "rev-vdW-DF2": 0.0, "r²SCAN+rVV10": 0.0, "optB88-vdW": 0.0, "RPBE": 0.0}, {"member": "Mo(CO)6", "note": "Any metal from the precursor by itself grows at this compound face's rates, though it would soon cover the face, so such growth may be false. The precursor's carbon has no sink in the model's main runs, so any that stays shuts the face, and limits the growth by assumption. A lack of deposition by the precursor alone, or a window's upper end, is therefore no sign that it's stable. In the other limit, if its carbon can also become graphite with no barrier, which may be too easy, the precursor alone first goes on depositing at 450 °C in rev-vdW-DF2. Only bare C atoms and chains become graphite, so any other fragments can jam the face, and delay that by over 100 K. ", "rev-vdW-DF2": 0.0, "r²SCAN+rVV10": 0.0, "optB88-vdW": 0.0, "RPBE": 0.0}, {"member": "Mo(N(CH3)2)4", "note": "Any metal from the precursor by itself grows at this compound face's rates, though it would soon cover the face, so such growth may be false. The precursor's carbon has no sink in the model's main runs, so any that stays shuts the face, and limits the growth by assumption. A lack of deposition by the precursor alone, or a window's upper end, is therefore no sign that it's stable. In the other limit, if its carbon can also become graphite with no barrier, which may be too easy, the precursor alone first goes on depositing at 200 °C in rev-vdW-DF2. Only bare C atoms and chains become graphite, so any other fragments can jam the face, and delay that by over 100 K.", "rev-vdW-DF2": 0.0, "r²SCAN+rVV10": 0.0, "optB88-vdW": 0.0, "RPBE": 0.0}, {"member": "MoBr4", "note": "Any metal from the precursor by itself grows at this compound face's rates, though it would soon cover the face, so such growth may be false. MoBr3 leaves as fast as its vapour pressure in the model allows at 350 to 400 °C in rev-vdW-DF2; 400 to 425 °C in r²SCAN+rVV10; 375 to 400 °C in optB88-vdW. That rate is an upper bound, and the pressure can be several powers of ten off, so any etching, onset or end of growth there is unsure.", "rev-vdW-DF2": 0.0, "r²SCAN+rVV10": 0.0, "optB88-vdW": 0.0, "RPBE": 0.0}, {"member": "MoCl4", "note": "MoCl3 leaves as fast as its vapour pressure in the model allows at 350 °C in r²SCAN+rVV10; 375 °C in optB88-vdW. That rate is an upper bound, and the pressure can be several powers of ten off, so any etching, onset or end of growth there is unsure.", "rev-vdW-DF2": 0.0, "r²SCAN+rVV10": 0.0, "optB88-vdW": 0.0, "RPBE": 0.0}, {"member": "MoCl5", "note": "Up to 400 °C the film is etched as MoCl4 in only some functionals (400 °C in RPBE), so that may be their error. Near or below the simulated amounts of Cl*, DFT's layers rebuild the face or react, so their saturation is unsure, and a real face may go on reacting.", "rev-vdW-DF2": 0.0, "r²SCAN+rVV10": 0.0, "optB88-vdW": 0.0, "RPBE": 0.0}, {"member": "MoF5", "note": "Any metal from the precursor by itself grows at this compound face's rates, though it would soon cover the face, so such growth may be false. MoF4 leaves as fast as its vapour pressure in the model allows at 100 to 150 °C in rev-vdW-DF2; 200 to 275 °C in r²SCAN+rVV10; 150 to 225 °C in optB88-vdW. That rate is an upper bound, and the pressure can be several powers of ten off, so any etching, onset or end of growth there is unsure. Near or below the simulated amounts of F*, DFT's layers rebuild the face or react, so their saturation is unsure, and a real face may go on reacting.", "rev-vdW-DF2": 0.0, "r²SCAN+rVV10": 0.0, "optB88-vdW": 0.0, "RPBE": 0.0}, {"member": "MoF6", "note": "Near or below the simulated amounts of F*, DFT's layers rebuild the face or react, so their saturation is unsure, and a real face may go on reacting.", "rev-vdW-DF2": 0.0, "r²SCAN+rVV10": 0.0, "optB88-vdW": 0.0, "RPBE": 0.0}, {"member": "MoH2Cp2", "note": "The precursor's carbon has no sink in the model's main runs, so any that stays shuts the face, and limits the growth by assumption. A lack of deposition by the precursor alone, or a window's upper end, is therefore no sign that it's stable. In the other limit, if its carbon can also become graphite with no barrier, which may be too easy, the precursor alone first goes on depositing at 625 °C in rev-vdW-DF2. Only bare C atoms and chains become graphite, so any other fragments can jam the face, and delay that by over 100 K. ", "rev-vdW-DF2": 0.0, "r²SCAN+rVV10": 0.0, "optB88-vdW": 0.0, "RPBE": 0.0}, {"member": "MoI4", "note": "Any metal from the precursor by itself grows at this compound face's rates, though it would soon cover the face, so such growth may be false. MoI3 leaves as fast as its vapour pressure in the model allows at 400 to 500 °C in rev-vdW-DF2; 425 to 550 °C in r²SCAN+rVV10; 425 to 500 °C in optB88-vdW. That rate is an upper bound, and the pressure can be several powers of ten off, so any etching, onset or end of growth there is unsure. In rev-vdW-DF2 MoI4's dose is over 10,000 times its vapour pressure at 50 to 75 °C, so it would probably just condense there. The model doesn't let it, so any growth there may be false. Growth counts as self-limited at 500 to 525 °C in r²SCAN+rVV10, though it's unlimited at a lower temperature. Only thresholds tell the two apart, so it may still rise in step with the dose.", "rev-vdW-DF2": 0.0, "r²SCAN+rVV10": 0.0, "optB88-vdW": 0.0, "RPBE": 0.0}, {"member": "MoO2Br2", "note": "MoOBr2 or SiO leaves as fast as its vapour pressure in the model allows at 550 to 650 °C in rev-vdW-DF2; 375 °C in r²SCAN+rVV10; 575 to 650 °C in optB88-vdW; 425 °C in RPBE. That rate is an upper bound, and the pressure can be several powers of ten off, so any etching, onset or end of growth there is unsure. Near or below the simulated amounts of O*, DFT's layers rebuild the face or react, so their saturation is unsure, and a real face may go on reacting.", "rev-vdW-DF2": 0.0, "r²SCAN+rVV10": 0.0, "optB88-vdW": 0.0, "RPBE": 0.0}, {"member": "MoO2Cl2", "note": "MoOCl2 or SiO leaves as fast as its vapour pressure in the model allows at 550 to 650 °C in rev-vdW-DF2; 350 °C in r²SCAN+rVV10; 575 to 650 °C in optB88-vdW; 425 °C in RPBE. That rate is an upper bound, and the pressure can be several powers of ten off, so any etching, onset or end of growth there is unsure. Near or below the simulated amounts of O*, DFT's layers rebuild the face or react, so their saturation is unsure, and a real face may go on reacting.", "rev-vdW-DF2": 0.0, "r²SCAN+rVV10": 0.0, "optB88-vdW": 0.0, "RPBE": 0.0}, {"member": "MoOCl4", "note": "Up to 400 °C the film is etched as MoOCl3 in only some functionals (400 °C in rev-vdW-DF2; 225 and 275 to 400 °C in RPBE), so that may be their error. Up to 400 °C the film is etched as MoCl4 in only some functionals (400 °C in optB88-vdW), so that may be their error. In rev-vdW-DF2 at 400 °C a dose converts or removes nearly all of the main solid in the one layer within reach, so with a deeper reach it might go on. Near or below the simulated amounts of O*, DFT's layers rebuild the face or react, so their saturation is unsure, and a real face may go on reacting.", "rev-vdW-DF2": 0.0, "r²SCAN+rVV10": 0.0, "optB88-vdW": 0.0, "RPBE": 0.0}], "agreement": {"margin": 25.0, "all methods but RPBE": {"on_each_member's_sign": {"agree": 0, "disagree": 0, "too_close_to_tell": 14}, "on_each_pair's_order": {"agree": 0, "disagree": 0, "too_close_to_tell": 91}}, "all methods": {"on_each_member's_sign": {"agree": 0, "disagree": 0, "too_close_to_tell": 14}, "on_each_pair's_order": {"agree": 0, "disagree": 0, "too_close_to_tell": 91}}, "r²SCAN+rVV10 against rev-vdW-DF2": {"on_each_member's_sign": {"agree": 0, "disagree": 0, "too_close_to_tell": 14}, "on_each_pair's_order": {"agree": 0, "disagree": 0, "too_close_to_tell": 91}, "mean_difference": 0.0, "mean_absolute_difference_as_percent_of_the_mean_size": null, "mean_absolute_difference_in_changes_between_members_as_percent_of_their_mean_size": null}, "optB88-vdW against rev-vdW-DF2": {"on_each_member's_sign": {"agree": 0, "disagree": 0, "too_close_to_tell": 14}, "on_each_pair's_order": {"agree": 0, "disagree": 0, "too_close_to_tell": 91}, "mean_difference": 0.0, "mean_absolute_difference_as_percent_of_the_mean_size": null, "mean_absolute_difference_in_changes_between_members_as_percent_of_their_mean_size": null}, "RPBE against rev-vdW-DF2": {"on_each_member's_sign": {"agree": 0, "disagree": 0, "too_close_to_tell": 14}, "on_each_pair's_order": {"agree": 0, "disagree": 0, "too_close_to_tell": 91}, "mean_difference": 0.0, "mean_absolute_difference_as_percent_of_the_mean_size": null, "mean_absolute_difference_in_changes_between_members_as_percent_of_their_mean_size": null}}}]}